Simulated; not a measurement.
{"material": "P-3m1 TiSe₂(0001) on Pn-3m Cu₂O(111)", "family": "metals on semiconductors and insulators", "design": {"substrate": "Cu2O", "film": "TiSe2", "fit": 1}, "method": "One abrupt interface between two stoichiometric slabs in vacuum, at 0 K, with the film strained to the substrate. Indices are on the axes of each space group's standard setting. Each crystal was relaxed beforehand in r²SCAN+rVV10 in VASP. The learned potential PET-MAD ranked its faces and endings, and with D3 chose the arrangement, and but for magnetic metals and some other magnets set the film's thinning and inner displacements and each slab's far face, which DFT holds as they are. r²SCAN+rVV10 in our DFT code (PAW, 480 eV, dipole correction) relaxed up to 6 Å on each side of the interface, and the same atoms of each slab alone, for up to three pairs of endings. The values are those of the pair with the highest work of separation less the cost of its two cuts, which is the potential's less what the bare slabs gain in DFT. Band edges are those of the unstrained bulk crystals in HSE06, plus any spin–orbit shift from r²SCAN in VASP, lined up by the atoms' potentials in each slab's middle, and followed to the interface along any field there.", "check_against_measurements": {"summary": "The barriers were compared with published measurements on 249 pairs, whatever face was measured and with a pair's two barriers related by its measured gap, and were 0.45 eV off for electrons and 0.53 for holes (root mean square), with the largest misses on wide gaps. Their differences between two substrates under one metal beat predicting none, though for electrons only narrowly without the gaps of over 5 eV, but those between two metals on one substrate didn't: they were 0.44 eV off against 0.38, though 70% of those measured at 0.2 eV or more had the right sign. The works were compared with those of 62 pairs, mostly from liquid drops on ceramics or glass and then raised by 28% (the median by which the solid metals' calculated surface energies exceed their liquids' measured surface tensions), and were 0.76 J/m² too high on average, most of all on nitrides, SiC and diamond, and their differences were worse than predicting none (1.04 against 0.54 J/m²). The dipole is unchecked. Where two metals' barriers were calculated to differ by 0.65 eV or more, the measured difference was typically a third of that, so a ranking of metals is the calculation's, and may not hold in real contacts. The 25 electron barriers that were calculated at 0.6 eV or less, with 1.5 eV or more for holes, were 0.5 eV too low on average. About a fifth of the library was added after this comparison: most of its magnets, ordered alloys and semimetals, every crystal of over 24 atoms, and those with Pr, Nd or a noble gas. Eleven electron barriers with those metals, seven of them Cr's, were then 0.77 eV off, or 0.43 without Cr on BN, which was 2.2 eV too low. Three more were stopped unfinished.", "properties": {"electron barrier": {"bar": "missed, with an error in a change of substrate of 0.63 eV, against a bar of 0.40 and 1.31 for predicting no change", "least_change_taken_as_resolved": "0.65 eV"}, "hole barrier": {"bar": "missed, with an error in a change of substrate of 0.80 eV, against a bar of 0.40 and 1.71 for predicting no change", "least_change_taken_as_resolved": "0.8 eV"}}, "failed": {"a barrier's change between two metals on one substrate": "an error of 0.44 eV, against a bar of 0.40 and 0.38 for predicting no change", "work of separation": "an error in a change of 1.04 J/m², against a bar of 0.45 and 0.54 for predicting no change"}}, "known_limit": "Against measurements of liquid metals on crystals with a gap, this method's works of separation did worse than predicting no change. They are those of ideal, clean faces, and can be many times the measured ones, above all on diamond, SiC and nitrides.", "warnings": ["Nothing tests how far the two crystals would react in time, or whether this interface could be grown. Other faces, endings or oxygen contents can give very different values."], "caution": "Some of these results are doubtful; see the notes after them.", "substrate": {"formula": "Cu2O", "space_group": "Pn-3m", "lattice_lengths_A": [4.24, 4.24, 4.24], "face": "(111)", "cells_in_the_ending": 1, "outer_planes_before_relaxing": "O, Cu₄ at 0.6 Å, O at 1.2 Å, O at 2.4 Å", "on_the_relaxed_bare_face": "each element's outermost atom lies at a depth of 0.0 Å for O and 0.6 Å for Cu", "hse06_gap_eV": 1.95, "r2scan_rvv10_gap_without_spin_orbit_coupling_eV": 0.79, "spin_orbit_coupling_included": true, "bare_ionisation_energy_eV": 5.73, "bare_electron_affinity_eV": 3.78}, "film": {"formula": "TiSe2", "space_group": "P-3m1", "lattice_lengths_A": [3.546, 3.546, 6.074], "face": "(0001)", "cells_in_the_ending": 1, "outer_planes_before_relaxing": "Se, Ti at 1.5 Å", "on_the_relaxed_bare_face": "each element's outermost atom lies at a depth of 0.0 Å for Se and 1.6 Å for Ti", "note": "The lattice lengths are the unstrained crystal's, and the bare levels the strained film's.", "bare_work_function_eV": 5.44}, "fit": "3 cells of TiSe₂(0001) on 1 of Cu₂O(111), with [01-10] along [10-1], in 31.1 Å² and 72 atoms; the film is strained by −2.4% and −2.4% in the plane and +1.9% along its normal", "values": {"electron_barrier_eV": 1.14, "hole_barrier_eV": 0.81, "work_of_separation_J_per_m2": 0.73, "shortest_distance_across_A": 2.37, "interface_dipole_eV": 0.52}, "standard_errors": {}, "definitions": {"electron_barrier_eV": "The substrate's conduction edge less the Fermi level.", "hole_barrier_eV": "The Fermi level less the substrate's valence edge.", "work_of_separation_J_per_m2": "The energy to part the interface into two relaxed slabs, with the film still strained.", "shortest_distance_across_A": "The shortest distance between an atom of the substrate and one of the film.", "interface_dipole_eV": "How far joining raises the film's levels against the substrate's, from where a common vacuum level puts them."}, "search": ["the learned potential PET-MAD, with D3's dispersion, relaxed 32 placings, and has a work of separation of 0.87 J/m² for this one", "Cu₂O ends, before relaxing and in one cell of its face, in O, Cu₄ at 0.6 Å, O at 1.2 Å, O at 2.4 Å", "TiSe₂ ends, before relaxing and in one cell of its face, in Se, Ti at 1.5 Å"], "other_endings": [], "bonding": "shortest distance across 2.37 Å (Se–Cu, the film's atom first); contacts within 1.17 times their covalent radii and 0.7 Å of both atoms' shortest: Se–Cu 6.4 per nm² at 2.37–2.84 Å", "structure": {"cell_A": [[5.996, 0.0, 0.0], [-2.998, 5.193, 0.0], [0.0, 0.0, 44.8]], "symbols": "O Cu Cu Cu Cu O O Cu Cu Cu Cu O O Cu Cu Cu Cu O O Cu Cu Cu Cu O O Cu Cu Cu Cu O O Cu Cu Cu Cu O O Cu Cu Cu Cu O O Cu Cu Cu Cu O O Cu Cu Cu Cu O Se Ti Se Se Ti Se Se Ti Se Se Ti Se Se Ti Se Se Ti Se", "substrate_atoms": 54, "positions_from_the_learned_potential_A": [[3.0, 1.24, 6.51], [0.07, 2.38, 7.4], [4.49, 0.47, 7.18], [1.52, 0.44, 7.17], [2.97, 2.92, 7.18], [3.0, 4.71, 7.67], [-0.02, 3.45, 8.96], [3.0, 4.97, 9.51], [1.47, 2.62, 9.63], [-1.5, 2.6, 9.62], [-0.01, 5.18, 9.54], [2.99, 1.71, 10.14], [0.0, 0.0, 11.34], [3.0, 1.73, 11.95], [-1.5, 4.33, 11.95], [1.5, 4.33, 11.95], [-0.0, 1.73, 11.95], [-0.0, 3.46, 12.57], [3.0, 1.73, 13.79], [-0.0, 3.46, 14.4], [4.5, 0.87, 14.4], [1.5, 0.87, 14.4], [3.0, 3.46, 14.4], [0.0, 0.0, 15.01], [0.0, 3.46, 16.24], [0.0, 0.0, 16.85], [1.5, 2.6, 16.85], [-1.5, 2.6, 16.85], [3.0, -0.0, 16.85], [3.0, 1.73, 17.46], [0.0, 0.0, 18.69], [3.0, 1.73, 19.3], [-1.5, 4.33, 19.3], [1.5, 4.33, 19.3], [0.0, 1.73, 19.3], [0.0, 3.46, 19.91], [3.0, 1.73, 21.13], [0.0, 3.46, 21.75], [4.5, 0.87, 21.75], [1.5, 0.87, 21.75], [3.0, 3.46, 21.75], [6.0, 0.0, 22.31], [0.0, 3.48, 23.57], [2.97, 5.16, 24.12], [1.53, 2.61, 24.2], [4.49, 2.6, 24.24], [3.01, 0.03, 24.22], [3.0, 1.74, 24.94], [2.98, 5.18, 25.94], [2.48, 1.63, 26.79], [-1.45, 4.34, 26.32], [1.48, 4.3, 26.44], [-0.02, 1.77, 26.28], [-0.02, 3.45, 26.87], [3.76, 1.5, 38.29], [-0.24, 1.49, 36.74], [1.76, 4.96, 35.18], [3.77, 1.49, 32.25], [-0.25, 1.5, 30.65], [1.76, 4.95, 29.14], [0.76, 3.23, 38.29], [2.76, 3.22, 36.74], [1.76, 1.5, 35.18], [0.76, 3.21, 32.25], [2.76, 3.25, 30.77], [1.82, 1.5, 29.06], [-2.24, 4.96, 38.29], [-0.24, 4.95, 36.74], [-1.24, 3.23, 35.18], [-2.23, 4.99, 32.25], [-0.23, 4.94, 30.72], [-1.28, 3.24, 29.21]], "relaxed_positions_A": [[3.0, 1.24, 6.51], [0.07, 2.38, 7.4], [4.49, 0.47, 7.18], [1.52, 0.44, 7.17], [2.97, 2.92, 7.18], [3.0, 4.71, 7.67], [-0.02, 3.45, 8.96], [3.0, 4.97, 9.51], [1.47, 2.62, 9.63], [-1.5, 2.6, 9.62], [-0.01, 5.18, 9.54], [2.99, 1.71, 10.14], [0.0, 0.0, 11.34], [3.0, 1.73, 11.95], [-1.5, 4.33, 11.95], [1.5, 4.33, 11.95], [0.0, 1.73, 11.95], [0.0, 3.46, 12.57], [3.0, 1.73, 13.79], [0.0, 3.46, 14.4], [4.5, 0.87, 14.4], [1.5, 0.87, 14.4], [3.0, 3.46, 14.4], [0.0, 0.0, 15.01], [0.0, 3.46, 16.24], [0.0, 0.0, 16.85], [1.5, 2.6, 16.85], [-1.5, 2.6, 16.85], [3.0, 0.0, 16.85], [3.0, 1.73, 17.46], [0.0, 0.0, 18.69], [3.0, 1.73, 19.3], [-1.5, 4.33, 19.3], [1.5, 4.33, 19.3], [0.0, 1.73, 19.3], [0.0, 3.46, 19.91], [3.0, 1.73, 21.13], [0.0, 3.46, 21.75], [4.5, 0.87, 21.75], [1.5, 0.87, 21.75], [3.0, 3.46, 21.75], [6.0, 0.0, 22.31], [-0.0, 3.46, 23.57], [2.98, 5.16, 24.13], [1.52, 2.59, 24.21], [4.47, 2.59, 24.22], [3.0, 0.02, 24.21], [3.0, 1.73, 24.95], [2.98, 5.15, 25.95], [2.46, 1.62, 26.81], [-1.46, 4.32, 26.37], [1.48, 4.27, 26.43], [-0.04, 1.74, 26.31], [-0.01, 3.42, 26.9], [3.77, 1.51, 38.39], [-0.23, 1.5, 36.84], [1.77, 4.98, 35.29], [3.77, 1.51, 32.27], [-0.27, 1.53, 30.71], [1.78, 4.97, 29.17], [0.77, 3.24, 38.39], [2.77, 3.23, 36.84], [1.77, 1.51, 35.29], [0.77, 3.23, 32.27], [2.76, 3.28, 30.77], [1.83, 1.52, 29.09], [-2.22, 4.98, 38.39], [-0.23, 4.97, 36.84], [-1.23, 3.25, 35.29], [-2.21, 5.01, 32.27], [-0.23, 4.97, 30.74], [-1.25, 3.25, 29.24]], "largest_force_eV_per_A": 0.027}, "notes_on_the_results": {"warnings": ["TiSe₂ has few states at its Fermi level, which its faces, strain or doping can therefore move, and it's calculated without spin–orbit coupling."]}, "run_times": ["structure search with the learned potential PET-MAD and D3 (72 atoms): 166 s on 16 vCPUs (AMD EPYC).", "r²SCAN+rVV10 potentials and edges of a bulk crystal in our DFT code (6 atoms): 6 s on 16 vCPUs (AMD EPYC).", "HSE06 band edges of a bulk crystal in our DFT code (6 atoms): 9 s on 16 vCPUs (AMD EPYC).", "r²SCAN+rVV10 relaxation of a slab in our DFT code, 3 runs (18 to 72 atoms): 45 to 380 s each on 16 vCPUs (Intel Xeon).", "r²SCAN+rVV10 single point of a slab in our DFT code (72 atoms): 277 s on 60 vCPUs (Intel Xeon).", "r²SCAN+rVV10 single point of a slab in our DFT code, 2 runs (18 to 54 atoms): 79 to 423 s each on 16 vCPUs (Intel Xeon)."]}